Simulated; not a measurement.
{"series": "Selective deposition: MoCl₅ [molybdenum pentachloride] on a layer of Et₂S₂ [diethyl disulfide] on each surface", "what_changes": "the surface", "about": "These values are gathered from the members' own records, and the series may have further members that aren't given here. A pair of members is compared in the methods that have both. The methods disagree on it if two put it in opposite orders, each by more than any stated margin, and it's otherwise too close to tell if one is within that margin. Signs are counted likewise. A percentage is null where the mean size is within the margin. Agreement between methods doesn't show that they're right.", "quantities": [{"quantity": "the whole precursor's adsorption energy on the full layer, in eV", "methods_and_checks": ["Plane-wave PAW DFT on slabs in the DFT code. Learned potentials proposed the structures, r²SCAN+rVV10 converged them, and any other method is a single point on those. Energies have no zero-point terms. Each member has the fastest of its searched reactions, by transition-state theory at 250 °C and 10 Pa, so the sort can change along the series. A product can fall back until its by-product leaves, or until a further step uses it up, which is assumed to take a second. An H atom that splits off an arriving molecule on a metal is assumed not to return. The layer is one packing in a small periodic cell, on an ideal slab, and a missing molecule repeats in every cell. A real layer has a range of gaps, and boundaries and dirt, and can spread aside to make room. A co-reactant can also change it, as by hydrolysing a silane's remaining ligands. So these numbers don't say whether a real film grows. No barrier in a layer has been checked against a measurement. Forty cases on layers were searched again, from another seed and with twice the effort. In r²SCAN+rVV10, 76 bound states moved by 0.06 eV on average (5% of the binding), and three were lower by 0.2 to 0.9 eV. 126 reactions' tops moved by 0.15 eV (13% of their mean distance from the gas's level): 12 were lower by 0.2 to 1.3 eV, and 14 higher by 0.2 to 1.0. So the fastest rate at 250 °C moved over a hundredfold on 17 of 75 faces. Both searches share their potentials and their rules for sites, and can miss the same path. These are calculated steps on ideal slabs, and no forecast of whether or where a film grows, even where the methods agree. A rule that we built on such steps called 22 of 50 published cases of selective deposition rightly (44%), where always saying “no selectivity” gets 25."], "members": [{"member": "bare Mo(110)", "note": "It's held by a transfer of charge, with no bond, and so this depends on its coverage.", "r²SCAN+rVV10": -2.47, "rev-vdW-DF2": -1.97, "optB88-vdW": -2.26}]}, {"quantity": "the whole precursor's adsorption energy on the layer with one molecule missing, in eV", "methods_and_checks": ["Plane-wave PAW DFT on slabs in the DFT code. Learned potentials proposed the structures, r²SCAN+rVV10 converged them, and any other method is a single point on those. Energies have no zero-point terms. Each member has the fastest of its searched reactions, by transition-state theory at 250 °C and 10 Pa, so the sort can change along the series. A product can fall back until its by-product leaves, or until a further step uses it up, which is assumed to take a second. An H atom that splits off an arriving molecule on a metal is assumed not to return. The layer is one packing in a small periodic cell, on an ideal slab, and a missing molecule repeats in every cell. A real layer has a range of gaps, and boundaries and dirt, and can spread aside to make room. A co-reactant can also change it, as by hydrolysing a silane's remaining ligands. So these numbers don't say whether a real film grows. No barrier in a layer has been checked against a measurement. Forty cases on layers were searched again, from another seed and with twice the effort. In r²SCAN+rVV10, 76 bound states moved by 0.06 eV on average (5% of the binding), and three were lower by 0.2 to 0.9 eV. 126 reactions' tops moved by 0.15 eV (13% of their mean distance from the gas's level): 12 were lower by 0.2 to 1.3 eV, and 14 higher by 0.2 to 1.0. So the fastest rate at 250 °C moved over a hundredfold on 17 of 75 faces. Both searches share their potentials and their rules for sites, and can miss the same path. These are calculated steps on ideal slabs, and no forecast of whether or where a film grows, even where the methods agree. A rule that we built on such steps called 22 of 50 published cases of selective deposition rightly (44%), where always saying “no selectivity” gets 25."], "members": [{"member": "bare Mo(110)", "r²SCAN+rVV10": -6.76, "rev-vdW-DF2": -6.14, "optB88-vdW": -6.11}]}, {"quantity": "the energy of the fastest reaction's top on the layer with one molecule missing, from the reactants, in eV"}]}